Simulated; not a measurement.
{"formula": "Ba2Al2S5", "space_group": "C2/c", "property": "orbital make-up of the electronic states", "method": {"name": "r²SCAN+rVV10, with Löwdin's projections of the states", "program": "our DFT code", "known_error": "In our tests on 61 crystals, our DFT code and VASP agreed within 0.05 eV on a centre and 1 point on a share nine times in ten, but another choice of orbitals often changes a share by 10 to 60% of itself, and typically moves a centre by 0.1 eV, or by 0.3 for an early metal's d and 0.7 for a metal's p."}, "notes": ["Our DFT code projects the states on free atoms' orbitals, made orthogonal by Löwdin's method, and our own script averages over energy, so counts and shares are approximate.", "A shell's centre is the mean energy of the middle 80% of its filled states, over all its element's atoms, and its marks are the means around their 10% and 90% points. Its count includes its share of the bonds, so a formally empty shell has one too.", "Energies are from the valence-band top, and states are counted down to −17 eV. A shell may have gaps between its marks, so its centre is a mean and needn't be a level. Weight in a distant band can pull a mark far out, and the centre too.", "The shares of the highest filled and the lowest empty state are means over any states that are degenerate with them. Those within 0.3 eV can differ, since a flatter band nearby can outweigh that state.", "The rest of the states lies in shells that aren't named, such as most elements' outer s, or in no orbital, as between the atoms. Most metals' empty p shells aren't projected on, so their neighbours' counts and shares take in part of that weight.", "The empty d shell of Ba is projected on for the shares, and not for the counts.", "The d shell of Ba is wide enough to take in part of the neighbours' states, so its weight in the filled states can be too high.", "These states are calculated without spin–orbit coupling, which would split Ba 5p.", "The remaining notes are on the crystal's structure and ground state.", "The gap in r²SCAN+rVV10 is typically 20 to 30% too narrow, by our tests."], "values": {"filled_shells": {"Ba 5p": {"electrons_per_atom": 6.0, "centre_eV": -11.87, "lower_mark_eV": -12.7, "upper_mark_eV": -10.9}, "Al 3p": {"electrons_per_atom": 1.7, "centre_eV": null, "lower_mark_eV": null, "upper_mark_eV": -1.7}, "S 3p": {"electrons_per_atom": 5.1, "centre_eV": -1.72, "lower_mark_eV": -4.0, "upper_mark_eV": -0.4}}, "shares_within_0.3_eV_of_the_valence_band_top_percent": {"S 3p": 93, "Ba 5d": 4, "Al 3p": 1, "the rest": 3}, "shares_within_0.3_eV_of_the_conduction_band_bottom_percent": {"Ba 5d": 51, "Al 3p": 18, "S 3p": 6, "the rest": 25}, "shares_of_the_highest_filled_state_percent": {"S 3p": 94, "Ba 5d": 3, "Al 3p": 1, "the rest": 2}, "shares_of_the_lowest_empty_state_percent": {"Ba 5d": 63, "Al 3p": 16, "S 3p": 4, "the rest": 17}}, "structure": {"cell": {"a": 15.099, "b": 14.774, "c": 8.605, "beta": 106.38}, "sites": [["Ba", "8f", 0.1429, 0.0748, 0.1146], ["Ba", "8f", 0.1512, 0.3659, 0.3857], ["Al", "8f", 0.0725, 0.1988, 0.6222], ["Al", "8f", 0.1069, 0.3775, 0.9125], ["S", "4e", 0, 0.5307, 0.25], ["S", "4e", 0, 0.8989, 0.25], ["S", "8f", 0.0408, 0.2803, 0.0496], ["S", "8f", 0.1315, 0.1233, 0.4579], ["S", "8f", 0.1811, 0.2916, 0.768], ["S", "8f", 0.2135, 0.4559, 0.0902]], "relaxed_in": "r²SCAN+rVV10", "starting_structure": "a guess, made by putting other elements into another crystal's structure, and relaxing or resizing it with learned potentials"}, "ground_state": {"method": "r²SCAN+rVV10", "program": "our DFT code", "energy_above_hull_meV_per_atom": 0, "magnetic_order": "none"}, "notes_on_the_results": {"notes": ["Part of Al 3p lies far down, among the s bands, which pull its lower mark down to −12.6 eV, and can pull its centre too, which comes out at −6.24 eV, so neither is given as a value.", "The highest energy at which Ba 5p holds most of the states is −11.41 eV, with no empty range between that and the next filled states."]}, "run_times": {"this_property": ["Our DFT code, r²SCAN+rVV10 single point with density of states, 2 runs (36 atoms, 3×3×3 k-mesh, 252-point k-mesh for the density of states): 1.9 to 2.0 min each on 16 vCPUs (AMD EPYC).", "Of these, the runs added for the analysis of the shells (methods run: r²SCAN+rVV10) used 33 vCPU-minutes.", "Of these, the runs added for the analysis of the band edges (methods run: r²SCAN+rVV10) used 31 vCPU-minutes.", "A calculation may also rest on runs that weren't added for it."]}}